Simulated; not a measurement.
{"formula": "CeMgN2", "space_group": "Pnma", "property": "Bader charges", "method": {"name": "r²SCAN, with Bader's analysis of the density", "program": "our DFT code", "known_error": "In our tests on over 100 crystals, our DFT code's and VASP's mean charges of an element differed by 0.01 e in the median, and by about 0.3 e at most, in perchlorates, where our DFT code's match a calculation with all the electrons."}, "notes": ["Sites are numbered by element in the order of the structure's list, and are given only where an element's atoms differ by 0.05 e or more.", "A Bader charge is not an oxidation state: in a salt it's usually smaller, and in an alloy it also counts how the atoms share the space.", "Our own script averages the atoms' charges, and gives any maximum of the density on a bond between two like atoms of a non-metal or metalloid to those atoms."], "values": {"mean_charges_e": {"Ce": 2.0, "Mg": 1.68, "N": -1.84}, "charges_of_unlike_sites_e": {"N1": -1.76, "N2": -1.92}, "mean_basin_volumes_Å3": {"Ce": 16.2, "Mg": 5.1, "N": 15.5}}, "structure": {"cell": {"a": 5.658, "b": 3.357, "c": 11.032}, "sites": [["Ce", "4c", 0.0951, 0.25, 0.1424], ["Mg", "4c", 0.3989, 0.25, 0.8987], ["N", "4c", 0.1243, 0.25, 0.7573], ["N", "4c", 0.2537, 0.25, 0.4942]], "relaxed_in": "r²SCAN", "starting_structure": "a guess, made by putting other elements into another crystal's structure, and relaxing or resizing it with learned potentials"}, "ground_state": {"method": "r²SCAN", "program": "our DFT code", "energy_above_hull_meV_per_atom": 0, "magnetic_order": "none"}, "notes_on_the_results": {"notes": ["The remaining notes are on the crystal's structure and ground state.", "At its size, the gap in r²SCAN is typically 20 to 40% too narrow, by our tests, and can be under half the real one."]}, "run_times": {"this_property": ["Our DFT code, r²SCAN single point with Bader charges (16 atoms, 210 k-points): 70 s on 4 vCPUs (Intel Xeon)."]}}